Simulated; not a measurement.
{"solid": "CoP2", "about": "A crystal that was tested as a rival to conductors in their atomic layer deposition. It may be unstable, or no solid at these temperatures. It was relaxed from a database's structure, with no shaking. No other forms were searched, so this needn't be the lowest or the usual one.", "method": "Plane-wave PAW DFT, with no Hubbard U or spin–orbit coupling. rev-vdW-DF2 made the structures, and the other functionals are single points on those. Each energy had a search for lower electronic states, and is extrapolated to no smearing. optB88-vdW is close kin to rev-vdW-DF2, so their agreement shows little, and RPBE has no dispersion, which leaves layered and molecular crystals strained or unbound. Every functional's thermal terms come from rev-vdW-DF2's harmonic phonons (by phonopy), at a fixed volume, with no electronic, magnetic or configurational entropy. Melting, sublimation and other changes of phase are ignored.", "lab_check": "This sort of solid hasn't been checked against measurements here.", "formation_in_eV_an_atom": {"from": "solid Co and black phosphorus", "static_energy": {"rev-vdW-DF2": -0.589, "r²SCAN+rVV10": -0.551, "optB88-vdW": -0.543, "RPBE": -0.518}, "agreement_on_that": "The methods agree on the sign, and range over 0.07 eV an atom, or 13% of their mean.", "enthalpy_at_298_K": {"rev-vdW-DF2": -0.585, "r²SCAN+rVV10": -0.546, "optB88-vdW": -0.539, "RPBE": -0.513}, "free_energy_at_200_°C": {"rev-vdW-DF2": -0.552, "r²SCAN+rVV10": -0.514, "optB88-vdW": -0.507, "RPBE": -0.481}, "free_energy_at_300_°C": {"rev-vdW-DF2": -0.545, "r²SCAN+rVV10": -0.507, "optB88-vdW": -0.5, "RPBE": -0.474}, "free_energy_at_400_°C": {"rev-vdW-DF2": -0.538, "r²SCAN+rVV10": -0.499, "optB88-vdW": -0.492, "RPBE": -0.467}}, "in_rev-vdW-DF2": {"space_group": "P2_1/c (14)", "volume_in_Å³_an_atom": 13.05, "shortest_distances_in_Å": {"Co–Co": 2.657, "Co–P": 2.197, "P–P": 2.235}, "structure": {"cell": {"a_Å": 5.539, "b_Å": 5.539, "c_Å": 5.608, "alpha": 90.0, "beta": 114.468, "gamma": 90.0}, "fractional_positions": "Co 0.2720 0.4987 0.7880; Co 0.7280 0.9987 0.7120; Co 0.7280 0.5013 0.2120; Co 0.2720 0.0013 0.2880; P 0.1574 0.8726 0.8678; P 0.8426 0.3726 0.6322; P 0.8426 0.1274 0.1322; P 0.1574 0.6274 0.3678; P 0.3392 0.3710 0.1814; P 0.6608 0.8710 0.3186; P 0.6608 0.6290 0.8186; P 0.3392 0.1290 0.6814"}, "phonons": {"atoms_in_the_supercell": 48, "highest_in_cm⁻¹_with_no_LO–TO_splitting": 481, "zero_point_energy_in_eV_an_atom": 0.059, "entropy_at_298_K_in_J/K_a_mole_of_formula_units": 54.6}}, "Kohn–Sham_gap_in_eV_on_the_k-mesh,_which_can_miss_the_band_edges_or_a_crossing": {"rev-vdW-DF2": 0.49, "r²SCAN+rVV10": 0.58, "optB88-vdW": 0.49, "RPBE": 0.5}, "run_times": ["rev-vdW-DF2 relaxation of a crystal (12 atoms): 26 s on 16 vCPUs (AMD EPYC).", "rev-vdW-DF2 single point, with a search for lower electronic states (12 atoms): 31 s on 16 vCPUs (AMD EPYC).", "r²SCAN+rVV10 single point, with a search for lower electronic states (12 atoms): 47 s on 16 vCPUs (AMD EPYC).", "optB88-vdW single point, with a search for lower electronic states (12 atoms): 31 s on 16 vCPUs (AMD EPYC).", "RPBE single point, with a search for lower electronic states (12 atoms): 26 s on 16 vCPUs (AMD EPYC).", "rev-vdW-DF2 forces for phonopy's finite displacements, in the DFT code (48 atoms): 149 s on 16 vCPUs (AMD EPYC)."]}